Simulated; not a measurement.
{"formula": "Zr3Pd2PtGa3", "space_group": "P-6", "property": "orbital make-up of the electronic states", "method": {"name": "r²SCAN, with Löwdin's projections of the states", "program": "our DFT code", "known_error": "In our tests on 61 crystals, our DFT code and VASP agreed within 0.05 eV on a centre and 1 point on a share nine times in ten, but another choice of orbitals often changes a share by 10 to 60% of itself, and typically moves a centre by 0.1 eV, or by 0.3 for an early metal's d and 0.7 for a metal's p."}, "notes": ["Our DFT code projects the states on free atoms' orbitals, made orthogonal by Löwdin's method, and our own script averages over energy, so counts and shares are approximate.", "A shell's centre is the mean energy of the middle 80% of its filled states, over all its element's atoms, and its marks are the means around their 10% and 90% points. Its count includes its share of the bonds, so a formally empty shell has one too.", "Energies are from the Fermi level, and states are counted down to −12 eV, or −17 for Zr 4d, Ga 4s and Ga 4p. A shell may have gaps between its marks, so its centre is a mean and needn't be a level. Weight in a distant band can pull a mark far out, and the centre too.", "Densities of states are of both spins, and are converged to about 5%, except beside narrow peaks and in dips. Those at the Fermi level are averaged over about 0.1 eV, so beside a steep edge they take in its tail.", "The rest of the states lies in shells that aren't named, such as most elements' outer s, or in no orbital, as between the atoms. Most metals' empty p shells aren't projected on, so their neighbours' counts and shares take in part of that weight.", "These states are calculated without spin–orbit coupling, which would split Pt 5d."], "structure": {"cell": {"a": 7.177, "c": 7.043}, "sites": [["Zr", "3j", 0.0201, 0.4102, 0], ["Zr", "3k", 0.4137, 0.0252, 0.5], ["Pd", "1a", 0, 0, 0], ["Pd", "1b", 0, 0, 0.5], ["Pd", "2h", "1/3", "2/3", 0.2827], ["Pt", "2i", "2/3", "1/3", 0.2176], ["Ga", "6l", 0.0037, 0.7355, 0.25]], "relaxed_in": "r²SCAN", "starting_structure": "a guess, made by putting other elements into another crystal's structure, and relaxing or resizing it with learned potentials"}, "values": {"filled_shells": {"Zr 4d": {"electrons_per_atom": 2.9, "centre_eV": -2.52, "lower_mark_eV": -5.9, "upper_mark_eV": -0.4}, "Pd 4d": {"electrons_per_atom": 9.1, "centre_eV": -3.99, "lower_mark_eV": -5.2, "upper_mark_eV": -2.6}, "Pt 5d": {"electrons_per_atom": 8.8, "centre_eV": -4.25, "lower_mark_eV": -5.4, "upper_mark_eV": -2.7}, "Ga 4s": {"electrons_per_atom": 1.2, "centre_eV": -6.87, "lower_mark_eV": -8.7, "upper_mark_eV": -2.3}, "Ga 4p": {"electrons_per_atom": 2.4, "centre_eV": -2.9, "lower_mark_eV": -6.1, "upper_mark_eV": -0.5}}, "states_at_the_fermi_level_per_eV_per_atom": 0.4, "mean_states_per_eV_per_atom_in_ranges_from_the_fermi_level": {"−1.5 to 0 eV": 0.58, "−0.3 to 0 eV": 0.49, "0 to 0.3 eV": 0.26, "0 to 1.5 eV": 0.54}, "shares_at_the_fermi_level_percent": {"Zr 4d": 58, "Ga 4p": 17, "Pd 4d": 8, "Pt 5d": 5, "Ga 4s": 2, "the rest": 11}, "states_at_the_fermi_level_per_eV_per_atom_of_its_element": {"Zr 4d": 0.69, "Pd 4d": 0.14, "Pt 5d": 0.18, "Ga 4s": 0.021, "Ga 4p": 0.2}}, "ground_state": {"method": "r²SCAN", "program": "our DFT code", "energy_above_hull_meV_per_atom": 4, "magnetic_order": "none"}, "notes_on_the_results": {"notes": ["Within 1.5 eV of the Fermi level the density of states, per eV and atom and averaged over about 0.1 eV, is highest (0.96) at the upper end of that range. Within 1.5 eV of the Fermi level it is lowest (0.20) at +0.25 eV."]}, "run_times": {"this_property": ["Our DFT code, r²SCAN single point with density of states (18 atoms, 180 k-points, 1,210-point k-mesh for the density of states): 65 s on 16 vCPUs (AMD EPYC)."]}}